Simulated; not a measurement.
{"film": "amorphous In–Ga–Zn oxide (In:Ga:Zn = 3:2:1)", "defect": "an oxygen vacancy", "series": "Oxygen vacancies in amorphous In–Ga–Zn oxide (In:Ga:Zn = 3:2:1), from site to site", "method": "Plane-wave PAW DFT in our DFT code, at the one k-point (¼, ¼, ¼) and at the film's own fixed lattice. r²SCAN found the structures, with the middle of a smooth cutoff at 330 eV in the searches and then at 540 eV. HSE06, DD-PBE0 and HISS are single points at those structures, at 510 eV. DD-PBE0 has 1/ε∞ = 0.267 of exact exchange, by the film's calculated ε∞, and HISS is a double range-separated hybrid. An even number of electrons was relaxed without spin, and then tested for a lower magnetic state in r²SCAN, but in the hybrids only at saddles with a narrow gap. \"HSE06, relaxed\" is no single point, but has each structure converged again in HSE06. At each charge DFT relaxed starting structures about the site, and for a full shell that stayed there a learned potential proposed more. The lowest form at the site was taken, which needn't be the lowest in the cell. Where hops were searched, it then settled, step by step, into any lower minimum that it reaches with its electrons kept, either over less than 0.2 eV or, if that minimum is no hop away, by a way no higher than its lowest hop. Values are for the settled form unless they say otherwise. A vacancy lies at that O site of the perfect film which is left over when all O are matched to those by the least movement, so it can move while trapped electrons stay on some of the same metals. An ionised one often settles at another site, and its main level then includes that move. Annealing, which wasn't done, would let an ionised one find lower sites and the glass close up further about it, and so raise its levels. A hop moves an O or H by over 1.5 Å to another site, or changes what an H is bonded to. It keeps any trapped electrons at every minimum and saddle on its way, and in r²SCAN has a barrier back of at least 0.15 eV. Its barrier is r²SCAN's highest saddle over the start, with no zero-point energy or correction for images. Where it has several, those within 0.1 eV of that one were tested too, and some lower ones, as where its prefactor is large. Its rate adds the waiting time over any of them that lengthens the wait by a quarter or more in some method. An untested one may still be the slowest. A rate is along that one way, and counts no time in any minimum but the start. A hop's end may fall further. A single hop may be undone, so these aren't the activation energies of diffusion. Climbing-image nudged elastic bands (NEBs) ran towards the likeliest neighbouring minima. A saddle was sought at each hump, and any that converged was relaxed down both sides, until saddles, or NEBs with no hump, joined the two ends, or a few rounds had run. The lowest hops found are given, with each sort of end in turn. Rates are from harmonic transition-state theory with quantum modes and no thermal expansion, times Skodje and Truhlar's tunnelling factor for a parabolic barrier. A prefactor is one saddle's rate divided by exp(−barrier/kT), so it includes the zero-point energy, which the barrier leaves out. Every method's rate has r²SCAN's prefactor, in which any other mode within 15 cm⁻¹ of zero counts as 15. The modes are the whole cell's, at the lower cutoff. Structures and charges are r²SCAN's. In, Ga and Zn count as bonded to O within 2.65, 2.35 and 2.5 Å, and to H within 2.45, 2.2 and 2.25. A bond to O is broken or made if it passes that by 0.15 Å on both sides. Coordinates are in Å from the O, the vacant site, the H or the middle of two H.", "film's_making": "The film is modelled by 8 cubic, periodic and stoichiometric cells of 174 atoms, with no surface and no hydrogen of their own. A learned potential cooled each from a melt, at 10 K/ps from 1,900 to 700 K, at no pressure. r²SCAN relaxed the cells to zero pressure, though a cube keeps a shear stress of about 1 GPa, and aged them: it put a vacancy (neutral, and +2) or a proton at each O, or a hydride beside each metal atom, relaxed, undid that and relaxed again, and kept any form that was over 0.04 eV lower with no O–O or metal–metal bond. A wider search can still find lower ones. A sputtered or ALD film isn't made so, and its structure may differ.", "known_errors": "At 34 sites r²SCAN's search was repeated with twice the effort and another seed. Of their 50 lowest barriers, 37 stayed within 0.05 eV. The rest moved by a median of 24%, and three several-fold, mostly as the defect began in another form. At the full cutoff and with opposite finite differences, 12 hops' r²SCAN prefactors moved by 0.08 of a decade (root mean square; 20%), but the harmonic approximation itself wasn't tested. Converged again in cells eight times as large, in r²SCAN at the lower cutoff, 61 barriers moved by 0.10 eV (root mean square; 12% of their mean), and most where the defect rearranges the film widely. Nine more had saddles whose filled level lay over r²SCAN's conduction edge or within 0.3 eV of it, and at least four of those ionised. Even with their electrons kept at the defect, the nine fell by 25% on average (17% in HSE06 at those structures), and two by over 75%. At the same structures, 31 r²SCAN barriers differed in VASP by 0.05 eV (root mean square; 6%). Against the RPA at the same structures, 36 barriers of defects with H were on average 12% lower in r²SCAN, and 7 to 8% in HSE06 and DD-PBE0, while HISS's scattered by 12%. For 24 of bare vacancies, the root mean square difference was 5% in HSE06 and DD-PBE0, 10% in r²SCAN and 14% in HISS. ", "lab_check": "We found no measured barrier or rate that is known to be this defect's, so these values are unchecked. Models of films' anneals and transistors' drift that were built on like calculations have missed their tests against measurements.", "cell": {"atoms": "In36 Ga24 Zn12 O102", "side_Å": 13.07, "film's_density_g/cm³": 6.15}, "site": "cell 1, site 154 (In3Ga), an O that was chosen at random, apart from its cell's others", "charges": [{"charge": "+2", "start": {"vacant_O_site_in_the_perfect_film,_which_isn't_the_chosen_one": {"its_metals_(and_how_many_O_each_has)": "Ga at 1.88 Å (4 O), Ga at 1.93 Å (4 O), In at 2.13 Å (6 O), Zn at 2.42 Å (5 O)", "Bader_charge_e": -1.31, "electron's_potential_energy_over_the_mean_at_O_eV": -0.2}}, "search": "26 relaxations at neighbouring places, 60 NEBs and 62 saddles", "hops": [{"hop": "the vacancy moves", "saddles_on_the_way": 2, "film's_change": {"furthest_move": "O by 1.74 Å", "move_over_0.5_Å": "4 O, 2 Ga and 1 In", "bonds_broken": "3 In–O, 3 Ga–O and 1 Zn–O", "bonds_made": "2 In–O and 2 Ga–O"}, "saddle": {"its_unstable_mode_moves_most": "In", "moving_O's_metals": "Ga at 1.90 Å (4 O), Ga at 2.02 Å (5 O), Ga at 2.24 Å (6 O)", "atoms_within_3.5_Å_of_the_moving_O_xyz": "O 0.00 0.00 0.00; Ga 1.40 1.21 -0.40; Ga 0.06 -1.38 -1.48; Ga -1.74 0.82 1.16; O 2.21 -1.03 -1.06; O 0.86 1.38 -2.15; O 0.11 -2.77 -0.24; O -1.76 2.13 -0.39; In 1.69 -2.07 0.80; O -1.35 -0.50 2.39; O -1.67 -1.24 -2.31; In -1.24 1.32 -2.54; O 0.94 3.01 0.20; O -3.34 0.13 0.02; O 3.13 1.25 0.35; O -0.77 2.16 2.51", "imaginary_wavenumber_cm⁻¹": 78}, "end": {"metals_about_the_emptied_site": "InGa2"}, "end_over_the_start_eV": {"r²SCAN": 0.63, "HSE06": 0.63, "DD-PBE0": 0.63, "HISS": 0.66, "HSE06, relaxed": 0.59}, "barrier_eV": {"r²SCAN": 1.01, "HSE06": 1.12, "DD-PBE0": 1.14, "HISS": 1.31, "HSE06, relaxed": 1.06}, "barrier's_range_across_methods": {"eV": 0.31, "percent_of_their_mean": 27}, "zero-point_change_eV": -0.05, "rates": {"100 °C": {"prefactor_THz": 64.0, "log10_of_the_rate_per_second": {"r²SCAN": 0.2, "HSE06": -1.3, "DD-PBE0": -1.6, "HISS": -3.9, "HSE06, relaxed": -0.5}, "range_in_decades": 4.1}, "250 °C": {"prefactor_THz": 52.0, "log10_of_the_rate_per_second": {"r²SCAN": 4.0, "HSE06": 3.0, "DD-PBE0": 2.7, "HISS": 1.1, "HSE06, relaxed": 3.5}, "range_in_decades": 3.0}, "400 °C": {"prefactor_THz": 48.0, "log10_of_the_rate_per_second": {"r²SCAN": 6.1, "HSE06": 5.3, "DD-PBE0": 5.2, "HISS": 3.8, "HSE06, relaxed": 5.7}, "range_in_decades": 2.3}}}, {"hop": "the vacancy moves", "saddles_on_the_way": 2, "film's_change": {"furthest_move": "O by 2.19 Å", "move_over_0.5_Å": "5 O, 3 Ga and 3 In", "bonds_broken": "7 In–O, 4 Ga–O and 1 Zn–O", "bonds_made": "5 In–O, 2 Ga–O and 1 Zn–O"}, "saddle": {"its_unstable_mode_moves_most": "O", "moving_O's_metals": "Ga at 1.80 Å (4 O), In at 1.98 Å (4 O)", "atoms_within_3.5_Å_of_the_moving_O_xyz": "O 0.00 0.00 0.00; Ga 0.71 1.03 1.29; In 0.69 -1.41 -1.21; O 0.18 -2.98 0.03; O -0.72 1.86 2.25; O 1.33 2.65 0.76; O -1.34 -1.22 2.49; In 0.36 -2.33 2.08; In -2.80 0.73 -1.28; O 1.75 0.15 2.64; O -3.10 0.37 0.65; O -0.36 -1.73 -3.00", "imaginary_wavenumber_cm⁻¹": 63}, "end": {"metals_about_the_emptied_site": "In2Ga"}, "end_over_the_start_eV": {"r²SCAN": 0.64, "HSE06": 0.71, "DD-PBE0": 0.71, "HISS": 0.77, "HSE06, relaxed": 0.71}, "barrier_eV": {"r²SCAN": 1.03, "HSE06": 1.09, "DD-PBE0": 1.1, "HISS": 1.21, "HSE06, relaxed": 1.09}, "barrier's_range_across_methods": {"eV": 0.17, "percent_of_their_mean": 16}, "zero-point_change_eV": -0.04, "rates": {"100 °C": {"prefactor_THz": 50.0, "log10_of_the_rate_per_second": {"r²SCAN": -0.2, "HSE06": -1.0, "DD-PBE0": -1.1, "HISS": -2.6, "HSE06, relaxed": -1.1}, "range_in_decades": 2.3}, "250 °C": {"prefactor_THz": 43.0, "log10_of_the_rate_per_second": {"r²SCAN": 3.7, "HSE06": 3.2, "DD-PBE0": 3.1, "HISS": 2.0, "HSE06, relaxed": 3.1}, "range_in_decades": 1.7}, "400 °C": {"prefactor_THz": 40.0, "log10_of_the_rate_per_second": {"r²SCAN": 5.9, "HSE06": 5.5, "DD-PBE0": 5.4, "HISS": 4.6, "HSE06, relaxed": 5.4}, "range_in_decades": 1.3}}}, {"hop": "the vacancy moves", "saddles_on_the_way": 1, "film's_change": {"furthest_move": "O by 2.89 Å", "move_over_0.5_Å": "4 O, 2 Ga and 1 In", "bonds_broken": "6 In–O, 4 Ga–O and 1 Zn–O", "bonds_made": "4 In–O, 4 Ga–O and 1 Zn–O"}, "saddle": {"its_unstable_mode_moves_most": "O", "moving_O's_metals": "Ga at 1.82 Å (4 O), Ga at 1.94 Å (5 O), In at 2.56 Å (6 O), In at 2.61 Å (5 O)", "atoms_within_3.5_Å_of_the_moving_O_xyz": "O 0.00 0.00 0.00; Ga -0.28 1.16 1.37; Ga 0.50 -1.26 -1.38; In 2.07 -0.73 1.32; In 0.14 1.79 -1.89; O 2.29 -0.67 -1.10; O 1.41 1.19 2.12; O 0.23 -0.03 -2.83; O -1.39 -1.94 -1.58; O -2.86 -0.11 0.58; O -1.30 0.36 2.69; Ga -2.43 -1.83 -0.02; O 1.00 2.89 -0.34; O -1.16 2.81 1.71", "imaginary_wavenumber_cm⁻¹": 159}, "end": {"metals_about_the_emptied_site": "In3Ga"}, "end_over_the_start_eV": {"r²SCAN": -0.01, "HSE06": 0.04, "DD-PBE0": 0.04, "HISS": 0.1, "HSE06, relaxed": 0.06}, "barrier_eV": {"r²SCAN": 1.42, "HSE06": 1.47, "DD-PBE0": 1.49, "HISS": 1.63, "HSE06, relaxed": 1.45}, "barrier's_range_across_methods": {"eV": 0.21, "percent_of_their_mean": 14}, "zero-point_change_eV": -0.03, "rates": {"100 °C": {"prefactor_THz": 6.2, "log10_of_the_rate_per_second": {"r²SCAN": -6.4, "HSE06": -7.1, "DD-PBE0": -7.3, "HISS": -9.3, "HSE06, relaxed": -6.8}, "range_in_decades": 2.9}, "250 °C": {"prefactor_THz": 5.4, "log10_of_the_rate_per_second": {"r²SCAN": -1.0, "HSE06": -1.5, "DD-PBE0": -1.6, "HISS": -3.0, "HSE06, relaxed": -1.3}, "range_in_decades": 2.1}, "400 °C": {"prefactor_THz": 5.1, "log10_of_the_rate_per_second": {"r²SCAN": 2.1, "HSE06": 1.7, "DD-PBE0": 1.6, "HISS": 0.5, "HSE06, relaxed": 1.8}, "range_in_decades": 1.6}}}]}, {"charge": "0", "start": {"vacant_O_site_in_the_perfect_film": {"its_metals_(and_how_many_O_each_has)": "Ga at 1.87 Å (4 O), In at 2.09 Å (5 O), In at 2.20 Å (6 O), In at 2.40 Å (5 O)", "Bader_charge_e": -1.32, "electron's_potential_energy_over_the_mean_at_O_eV": -0.37}, "trapped_electrons": {"of_the_highest_filled_level": "Ga with 3 O has 18% (and gains 0.63 e), In with 4 O has 15% (and gains 0.53 e)", "closest_of_those_metals": "Ga–In at 2.69 Å, against 3.57 in the perfect film"}}, "search": "12 relaxations at neighbouring places, 18 NEBs and 16 saddles", "ionising": "It can give electrons to the conduction band. In r²SCAN the lowest such way found has its top 0.66 eV over the start. That is only an upper bound, and has no rate, since the band lies well over its true edge at this k-point. That way is lower than any hop that was found at this charge, so in r²SCAN it would probably ionise first.", "hops": [{"hop": "the vacancy moves", "saddles_on_the_way": 1, "film's_change": {"furthest_move": "O by 2.19 Å", "move_over_0.5_Å": "3 O and 1 In", "bonds_broken": "1 In–O", "bonds_made": "2 In–O and 1 Ga–O"}, "saddle": {"its_unstable_mode_moves_most": "O", "moving_O's_metals": "Ga at 1.81 Å (3 O), In at 2.09 Å (4 O), In at 2.56 Å (6 O), In at 2.63 Å (5 O)", "atoms_within_3.5_Å_of_the_moving_O_xyz": "O 0.00 0.00 0.00; Ga 0.45 1.39 1.08; In 0.13 -1.14 -1.75; In -0.31 -2.08 1.46; In -1.85 1.23 -1.41; O -0.43 -2.73 -0.56; In 2.55 -0.51 1.25; O -1.95 -0.95 2.03; O 0.75 2.96 0.25; O -0.79 2.08 2.22; O 2.17 -1.41 -2.01; O 3.22 0.83 -0.27; O 1.78 -2.49 1.47; O -3.41 0.64 -0.17", "imaginary_wavenumber_cm⁻¹": 321}, "end": {"trapped_electrons": {"of_the_highest_filled_level": "In with 4 O has 12% (and gains 0.62 e), In with 4 O has 11% (and gains 0.43 e)", "closest_of_those_metals": "In–In at 2.97 Å, against 3.79 in the perfect film"}, "metals_about_the_emptied_site": "In2Ga"}, "end_over_the_start_eV": {"r²SCAN": -0.28, "HSE06": -0.26, "DD-PBE0": -0.25, "HISS": -0.22}, "barrier_eV": {"r²SCAN": 1.69, "HSE06": 1.9, "DD-PBE0": 1.98, "HISS": 2.27}, "barrier's_range_across_methods": {"eV": 0.58, "percent_of_their_mean": 30}, "zero-point_change_eV": -0.04, "rates": {"100 °C": {"prefactor_THz": 38.0, "log10_of_the_rate_per_second": {"r²SCAN": -9.2, "HSE06": -12.1, "DD-PBE0": -13.1, "HISS": -17.1}, "range_in_decades": 7.8}, "250 °C": {"prefactor_THz": 33.0, "log10_of_the_rate_per_second": {"r²SCAN": -2.8, "HSE06": -4.8, "DD-PBE0": -5.5, "HISS": -8.3}, "range_in_decades": 5.6}, "400 °C": {"prefactor_THz": 31.0, "log10_of_the_rate_per_second": {"r²SCAN": 0.8, "HSE06": -0.7, "DD-PBE0": -1.3, "HISS": -3.5}, "range_in_decades": 4.3}}, "notes": ["At the saddle, in DD-PBE0 and HISS, two electrons are unpaired, though the structure was found without spin."]}], "notes": ["At the start, relaxing in HSE06 led to another structure, with a move of 0.6 Å, so that has no value."]}], "note_on_the_runs": "A run of rough relaxations has up to four, with the time of all and the steps of the longest.", "run_times": ["rough r²SCAN relaxations of a search, in our DFT code, 6 runs (173 atoms): 249 to 477 s each on 8 vCPUs (AMD EPYC).", "rough r²SCAN bands, with their saddles and descents, in our DFT code, 78 runs (173 atoms): 66 to 4,179 s each on 8 vCPUs (AMD EPYC, Intel Xeon).", "rough r²SCAN relaxations of a search, in our DFT code, 7 runs (173 atoms): 151 to 1,852 s each on 4 vCPUs (AMD EPYC, Intel Xeon).", "r²SCAN saddle search and single point, in our DFT code, 5 runs (173 atoms): 209 to 629 s each on 8 vCPUs (AMD EPYC, Intel Xeon).", "single points in HSE06, DD-PBE0, HISS, with the search for lower states, in our DFT code, 6 runs (173 atoms): 41 to 57 s each on one H100.", "HSE06 saddle search and single point, in our DFT code, 3 runs (173 atoms): 38 to 74 s each on one H100.", "r²SCAN relaxation and single point, in our DFT code, 4 runs (173 atoms): 196 to 278 s each on 8 vCPUs (AMD EPYC, Intel Xeon).", "HSE06 relaxation and single point, in our DFT code, 3 runs (173 atoms): 23 to 29 s each on one H100.", "the whole cell's rough r²SCAN force constants, by finite differences, in our DFT code, 4 runs (173 atoms): 193 to 239 s each on one H100.", "single points in HSE06, DD-PBE0, HISS, with the search for lower states, in our DFT code, 2 runs (173 atoms): 37 to 251 s each on one H200.", "HSE06 saddle search and single point, in our DFT code (173 atoms): 29 s on one H200.", "HSE06 relaxation and single point, in our DFT code (173 atoms): 30 s on one H200.", "the whole cell's rough r²SCAN force constants, by finite differences, in our DFT code, 2 runs (173 atoms): 160 to 166 s each on one H200."]}